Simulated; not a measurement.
{"material": "P4₂/mnm ZnF₂(100) on Fm-3m ZrO₂(111)", "family": "junctions of semiconductors and insulators", "design": {"substrate": "ZrO2 Fm-3m", "film": "ZnF2", "fit": 1}, "method": "One abrupt interface between two stoichiometric slabs in vacuum, at 0 K, with the film strained to the substrate. Indices are on the axes of each space group's standard setting. Each crystal was relaxed beforehand in r²SCAN+rVV10 in VASP. The learned potential PET-MAD ranked its faces and endings, and with D3 chose the arrangement, and but for magnetic metals and some other magnets set the film's thinning and inner displacements and each slab's far face, which DFT holds as they are. r²SCAN+rVV10 in our DFT code (PAW, 480 eV, dipole correction) relaxed up to 6 Å on each side of the interface, and the same atoms of each slab alone, for up to three pairs of endings. The values are those of the pair with the highest work of separation less the cost of its two cuts, which is the potential's less what the bare slabs gain in DFT. Band edges are those of the unstrained bulk crystals in HSE06, plus any spin–orbit shift from r²SCAN in VASP, lined up by the atoms' potentials in each slab's middle, and followed to the interface along any field there.", "check_against_measurements": {"summary": "The valence offsets were compared with published measurements on 103 pairs, whatever face was measured, and the conduction offsets on 40, many of them derived from measured gaps. They were 0.91 and 0.93 eV off (root mean square). Half of the valence offsets were within 0.38 eV, but 19 missed by over 1 eV, and the worst by 3.9 eV. Sorted afterwards, those with a face that is said to be made neutral by a partly filled plane, or with a warning of a field, did no better than predicting no change, and those with a gap of over 6 eV were about 1.2 eV off. The work and the dipole are unchecked. About a fifth of the library was added after this comparison: most of its magnets, ordered alloys and semimetals, every crystal of over 24 atoms, and those with Pr, Nd or a noble gas.", "properties": {"valence offset": {"bar": "missed, with a mean error in a change of 0.92 eV, against a bar of 0.35 and 1.76 for predicting no change", "least_change_taken_as_resolved": "0.95 eV"}, "conduction offset": {"bar": "missed, with a mean error in a change of 0.70 eV, against a bar of 0.35 and 1.42 for predicting no change", "least_change_taken_as_resolved": "0.95 eV"}}}, "known_limit": "Our DFT code often warns that a k-mesh, which is shifted off Γ, lacks the crystal's symmetry. For 107 bulk crystals with that warning, the HSE06 gaps were within 0.1 eV of VASP's. Its effect on the slabs is untested.", "warnings": ["Nothing tests how far the two crystals would react in time, or whether this interface could be grown. Other faces, endings or oxygen contents can give very different values."], "caution": "Some of these results are doubtful; see the notes after them.", "substrate": {"formula": "ZrO2", "space_group": "Fm-3m", "lattice_lengths_A": [5.081, 5.081, 5.081], "face": "(111)", "cells_in_the_ending": 1, "outer_planes_before_relaxing": "O, Zr at 0.7 Å, O at 1.5 Å, O at 2.9 Å", "on_the_relaxed_bare_face": "each element's outermost atom lies at a depth of 0.0 Å for O and 0.8 Å for Zr", "hse06_gap_eV": 5.0, "r2scan_rvv10_gap_without_spin_orbit_coupling_eV": 3.89, "spin_orbit_coupling_included": true, "bare_ionisation_energy_eV": 7.88, "bare_electron_affinity_eV": 2.88}, "film": {"formula": "ZnF2", "space_group": "P4_2/mnm", "lattice_lengths_A": [4.683, 4.683, 3.132], "face": "(100)", "cells_in_the_ending": 1, "outer_planes_before_relaxing": "F, Zn at 0.9 Å, F at 1.8 Å, F at 2.3 Å", "on_the_relaxed_bare_face": "each element's outermost atom lies at a depth of 0.0 Å for F and 1.0 Å for Zn", "note": "The lattice lengths are the unstrained crystal's, and the bare levels the strained film's.", "hse06_gap_eV": 6.15, "r2scan_rvv10_gap_without_spin_orbit_coupling_eV": 4.2, "spin_orbit_coupling_included": true, "bare_ionisation_energy_eV": 10.33, "bare_electron_affinity_eV": 4.18}, "fit": "4 cells of ZnF₂(100) on 5 of ZrO₂(111), with [001] along [1-21], in 55.9 Å² and 201 atoms; the film is strained by −0.7% and −4.1% in the plane and +3.6% along its normal", "values": {"valence_offset_eV": -1.73, "conduction_offset_eV": -0.57, "work_of_separation_J_per_m2": 1.35, "shortest_distance_across_A": 1.92, "interface_dipole_eV": 0.72, "alignment": "staggered (type II), with the lower conduction edge in ZnF₂ and the higher valence edge in ZrO₂"}, "standard_errors": {}, "definitions": {"valence_offset_eV": "The film's valence edge less the substrate's.", "conduction_offset_eV": "The film's conduction edge less the substrate's.", "work_of_separation_J_per_m2": "The energy to part the interface into two relaxed slabs, with the film still strained.", "shortest_distance_across_A": "The shortest distance between an atom of the substrate and one of the film.", "interface_dipole_eV": "How far joining raises the film's levels against the substrate's, from where a common vacuum level puts them."}, "search": ["the learned potential PET-MAD, with D3's dispersion, relaxed 32 placings, and has a work of separation of 1.31 J/m² for this one", "ZrO₂ ends, before relaxing and in one cell of its face, in O, Zr at 0.7 Å, O at 1.5 Å, O at 2.9 Å", "ZnF₂ ends, before relaxing and in one cell of its face, in F, Zn at 0.9 Å, F at 1.8 Å, F at 2.3 Å"], "other_endings": [], "bonding": "shortest distance across 1.92 Å (Zn–O, the film's atom first); contacts within 1.17 times their covalent radii and 0.7 Å of both atoms' shortest: Zn–O 7.2 per nm² at 1.92–2.02 Å, F–Zr 7.2 per nm² at 2.07–2.37 Å", "structure": {"cell_A": [[0.0, 6.223, 0.0], [-8.982, -3.111, 0.0], [0.0, 0.0, 53.76]], "symbols": "O Zr O O Zr O O Zr O O Zr O O Zr O O Zr O O Zr O O Zr O O Zr O O Zr O O Zr O O Zr O O Zr O O Zr O O Zr O O Zr O O Zr O O Zr O O Zr O O Zr O O Zr O O Zr O O Zr O O Zr O O Zr O O Zr O O Zr O O Zr O O Zr O O Zr O O Zr O O Zr O O Zr O O Zr O O Zr O F Zn F F Zn F F Zn F F Zn F F Zn F F Zn F F Zn F F Zn F F Zn F F Zn F F Zn F F Zn F F Zn F F Zn F F Zn F F Zn F F Zn F F Zn F F Zn F F Zn F F Zn F F Zn F F Zn F F Zn F F Zn F F Zn F F Zn F F Zn F F Zn F F Zn F F Zn F F Zn F", "substrate_atoms": 105, "positions_from_the_learned_potential_A": [[-7.18, 2.07, 7.29], [-7.19, -0.01, 8.08], [-5.39, 1.04, 8.82], [-7.18, -0.0, 10.23], [-5.39, 1.03, 10.97], [-7.18, 2.07, 11.7], [-5.39, 1.04, 13.17], [-7.19, 2.07, 13.91], [-7.19, 0.0, 14.64], [-7.19, 2.07, 16.11], [-7.19, 0.0, 16.84], [-5.39, 1.04, 17.57], [-7.19, 0.0, 19.04], [-5.39, 1.04, 19.77], [-7.19, 2.07, 20.51], [-5.3, 1.15, 22.0], [-7.18, 1.99, 22.71], [-7.18, -0.06, 22.75], [-7.18, 1.74, 24.86], [-7.18, -0.12, 25.93], [-5.35, 1.0, 26.7], [-3.59, 2.07, 7.29], [-3.59, -0.01, 8.08], [-1.79, 1.04, 8.82], [-3.59, -0.0, 10.23], [-1.8, 1.03, 10.97], [-3.59, 2.07, 11.7], [-1.8, 1.04, 13.17], [-3.59, 2.07, 13.91], [-3.59, 0.0, 14.64], [-3.59, 2.07, 16.11], [-3.59, 0.0, 16.84], [-1.8, 1.04, 17.57], [-3.59, 0.0, 19.04], [-1.8, 1.04, 19.77], [-3.59, 2.07, 20.51], [-1.79, 1.03, 21.93], [-3.56, 2.06, 22.69], [-3.49, 0.01, 23.49], [-3.43, 1.99, 25.25], [-3.77, -0.11, 25.7], [-0.8, 1.29, 26.61], [-5.39, -1.04, 7.29], [-5.39, 3.1, 8.08], [-3.59, 4.15, 8.82], [-5.39, 3.11, 10.23], [-3.6, 4.15, 10.97], [-5.39, -1.04, 11.7], [-3.59, 4.15, 13.17], [-5.39, -1.04, 13.91], [-5.39, 3.11, 14.64], [-5.39, -1.04, 16.11], [-5.39, 3.11, 16.84], [-3.59, 4.15, 17.57], [-5.39, 3.11, 19.04], [-3.59, 4.15, 19.77], [-5.39, -1.04, 20.51], [-3.6, 4.15, 21.94], [-5.4, -1.05, 22.72], [-5.25, 3.17, 23.66], [-5.54, -0.46, 24.69], [-5.47, 2.87, 25.73], [-4.57, 4.38, 26.71], [-8.98, -1.04, 7.29], [-0.0, 6.21, 8.08], [-7.18, -2.08, 8.82], [-8.98, 3.11, 10.23], [-7.19, -2.08, 10.97], [-8.98, -1.04, 11.7], [-7.19, -2.07, 13.17], [0.0, 2.07, 13.91], [-0.0, 0.0, 14.64], [0.0, 2.07, 16.11], [-0.0, 0.0, 16.84], [-7.19, -2.07, 17.57], [-0.0, 0.0, 19.04], [-7.19, -2.07, 19.77], [0.0, 2.07, 20.51], [-7.18, -2.26, 22.0], [-8.96, -1.03, 22.69], [-0.14, 0.07, 23.64], [-8.83, -0.39, 24.67], [-8.89, 2.87, 25.66], [-7.2, -2.14, 25.69], [-1.79, 5.19, 7.29], [-1.8, 3.1, 8.08], [-8.98, 1.04, 8.82], [-1.8, 3.11, 10.23], [-0.0, 4.15, 10.97], [-1.8, 5.18, 11.7], [-0.0, 4.15, 13.17], [-1.8, 5.19, 13.91], [-1.8, 3.11, 14.64], [-1.8, 5.19, 16.11], [-1.8, 3.11, 16.84], [-0.0, 4.15, 17.57], [-1.8, 3.11, 19.04], [0.0, 4.15, 19.77], [-1.8, 5.19, 20.51], [-0.08, 4.27, 22.0], [-1.84, 5.19, 22.67], [-1.89, 3.11, 23.45], [-1.94, 5.08, 25.23], [-1.61, 3.03, 25.61], [-8.95, 1.11, 26.79], [-4.04, 1.23, 46.47], [-3.41, -0.33, 45.52], [-2.31, 1.23, 44.68], [-4.61, -0.32, 43.92], [-5.61, 1.23, 43.08], [-2.08, -0.32, 42.19], [-4.32, 1.23, 41.54], [-3.37, -0.32, 40.65], [-2.47, 1.24, 39.71], [-4.72, -0.32, 39.17], [-5.62, 1.23, 38.23], [-2.02, -0.33, 37.28], [-4.27, 1.23, 36.75], [-3.37, -0.32, 35.8], [-2.47, 1.24, 34.86], [-4.72, -0.32, 34.32], [-5.62, 1.23, 33.38], [-2.06, -0.32, 32.48], [-4.32, 1.26, 31.84], [-3.37, -0.32, 30.98], [-2.44, 1.24, 30.08], [-4.76, -0.31, 29.52], [-5.63, 1.23, 28.62], [-2.89, 0.08, 27.6], [-8.53, -1.88, 46.47], [-7.9, 2.79, 45.52], [-6.8, -1.88, 44.68], [-0.11, 5.9, 43.92], [-1.12, 1.23, 43.08], [-6.57, 2.79, 42.19], [-8.81, -1.88, 41.54], [-7.86, 2.79, 40.65], [-6.96, -1.87, 39.71], [-0.23, 5.9, 39.17], [-1.13, 1.23, 38.23], [-6.51, 2.78, 37.28], [-8.76, -1.88, 36.75], [-7.86, 2.79, 35.8], [-6.96, -1.87, 34.86], [-0.23, 5.9, 34.32], [-1.13, 1.23, 33.38], [-6.57, 2.78, 32.47], [-8.83, -1.9, 31.84], [-7.9, 2.8, 30.95], [-6.84, -1.94, 30.12], [-0.24, 5.98, 29.29], [-1.4, 1.25, 28.44], [-6.63, 2.83, 27.76], [-4.04, 4.34, 46.47], [-3.41, 2.79, 45.52], [-2.31, 4.34, 44.68], [-4.61, 2.79, 43.92], [-5.61, -1.88, 43.08], [-2.08, 2.79, 42.19], [-4.32, 4.34, 41.54], [-3.37, 2.79, 40.65], [-2.47, 4.35, 39.71], [-4.72, 2.79, 39.17], [-5.62, -1.88, 38.23], [-2.02, 2.78, 37.28], [-4.27, 4.34, 36.75], [-3.37, 2.79, 35.8], [-2.47, 4.35, 34.86], [-4.72, 2.79, 34.32], [-5.62, -1.88, 33.38], [-2.05, 2.79, 32.46], [-4.31, 4.34, 31.85], [-3.34, 2.83, 30.96], [-2.38, 4.4, 30.02], [-4.6, 2.76, 29.4], [-5.48, -1.87, 28.52], [-2.28, 3.15, 27.65], [-8.53, 1.23, 46.47], [-7.9, -0.33, 45.52], [-6.8, 1.23, 44.68], [-0.11, 2.79, 43.92], [-1.12, 4.34, 43.08], [-6.57, -0.32, 42.19], [-8.81, 1.23, 41.54], [-7.86, -0.32, 40.65], [-6.96, 1.24, 39.71], [-0.23, 2.79, 39.17], [-1.13, 4.34, 38.23], [-6.51, -0.33, 37.28], [-8.76, 1.23, 36.75], [-7.86, -0.32, 35.8], [-6.96, 1.24, 34.86], [-0.23, 2.79, 34.32], [-1.13, 4.34, 33.38], [-6.56, -0.32, 32.45], [-8.85, 1.22, 31.79], [-7.85, -0.38, 30.93], [-7.02, 1.23, 30.02], [-0.26, 2.66, 29.45], [-0.89, 4.29, 28.59], [-6.99, -0.53, 27.95]], "relaxed_positions_A": [[-7.18, 2.07, 7.29], [-7.19, -0.01, 8.08], [-5.39, 1.04, 8.82], [-7.18, -0.0, 10.23], [-5.39, 1.03, 10.97], [-7.18, 2.07, 11.7], [-5.39, 1.04, 13.17], [-7.19, 2.07, 13.91], [-7.19, 0.0, 14.64], [-7.19, 2.07, 16.11], [-7.19, 0.0, 16.84], [-5.39, 1.04, 17.57], [-7.19, 0.0, 19.04], [-5.39, 1.04, 19.77], [-7.19, 2.07, 20.51], [-5.3, 1.15, 22.0], [-7.17, 2.0, 22.71], [-7.18, -0.06, 22.79], [-7.18, 1.72, 24.87], [-7.19, -0.13, 25.94], [-5.36, 1.01, 26.71], [-3.59, 2.07, 7.29], [-3.59, -0.01, 8.08], [-1.79, 1.04, 8.82], [-3.59, -0.0, 10.23], [-1.8, 1.03, 10.97], [-3.59, 2.07, 11.7], [-1.8, 1.04, 13.17], [-3.59, 2.07, 13.91], [-3.59, 0.0, 14.64], [-3.59, 2.07, 16.11], [-3.59, 0.0, 16.84], [-1.8, 1.04, 17.57], [-3.59, 0.0, 19.04], [-1.8, 1.04, 19.77], [-3.59, 2.07, 20.51], [-1.79, 1.03, 21.93], [-3.56, 2.06, 22.68], [-3.49, 0.01, 23.5], [-3.43, 1.99, 25.26], [-3.77, -0.1, 25.7], [-0.78, 1.3, 26.62], [-5.39, -1.04, 7.29], [-5.39, 3.1, 8.08], [-3.59, 4.15, 8.82], [-5.39, 3.11, 10.23], [-3.6, 4.15, 10.97], [-5.39, -1.04, 11.7], [-3.59, 4.15, 13.17], [-5.39, -1.04, 13.91], [-5.39, 3.11, 14.64], [-5.39, -1.04, 16.11], [-5.39, 3.11, 16.84], [-3.59, 4.15, 17.57], [-5.39, 3.11, 19.04], [-3.59, 4.15, 19.77], [-5.39, -1.04, 20.51], [-3.61, 4.15, 21.94], [-5.4, -1.05, 22.72], [-5.25, 3.16, 23.66], [-5.54, -0.47, 24.71], [-5.47, 2.87, 25.73], [-4.59, 4.39, 26.72], [-8.98, -1.04, 7.29], [-0.0, 6.21, 8.08], [-7.18, -2.08, 8.82], [-8.98, 3.11, 10.23], [-7.19, -2.08, 10.97], [-8.98, -1.04, 11.7], [-7.19, -2.07, 13.17], [0.0, 2.07, 13.91], [0.0, 0.0, 14.64], [0.0, 2.07, 16.11], [0.0, 0.0, 16.84], [-7.19, -2.07, 17.57], [0.0, 0.0, 19.04], [-7.19, -2.07, 19.77], [0.0, 2.07, 20.51], [-7.19, -2.26, 22.01], [-8.96, -1.03, 22.7], [-0.14, 0.07, 23.65], [-8.83, -0.4, 24.69], [-8.88, 2.87, 25.67], [-7.2, -2.14, 25.7], [-1.79, 5.19, 7.29], [-1.8, 3.1, 8.08], [-8.98, 1.04, 8.82], [-1.8, 3.11, 10.23], [-0.0, 4.15, 10.97], [-1.8, 5.18, 11.7], [0.0, 4.15, 13.17], [-1.8, 5.19, 13.91], [-1.8, 3.11, 14.64], [-1.8, 5.19, 16.11], [-1.8, 3.11, 16.84], [0.0, 4.15, 17.57], [-1.8, 3.11, 19.04], [0.0, 4.15, 19.77], [-1.8, 5.19, 20.51], [-0.08, 4.26, 22.01], [-1.85, 5.19, 22.67], [-1.89, 3.11, 23.46], [-1.94, 5.08, 25.25], [-1.62, 3.03, 25.62], [-8.95, 1.12, 26.81], [-4.04, 1.23, 46.46], [-3.41, -0.33, 45.5], [-2.32, 1.23, 44.66], [-4.61, -0.33, 43.91], [-5.61, 1.23, 43.06], [-2.08, -0.33, 42.18], [-4.32, 1.23, 41.53], [-3.37, -0.32, 40.64], [-2.48, 1.24, 39.7], [-4.72, -0.32, 39.16], [-5.62, 1.23, 38.21], [-2.03, -0.33, 37.27], [-4.27, 1.23, 36.73], [-3.37, -0.32, 35.79], [-2.48, 1.24, 34.84], [-4.72, -0.32, 34.31], [-5.62, 1.23, 33.36], [-2.08, -0.32, 32.48], [-4.31, 1.26, 31.85], [-3.37, -0.32, 30.97], [-2.43, 1.24, 30.09], [-4.76, -0.31, 29.52], [-5.64, 1.22, 28.62], [-2.88, 0.07, 27.62], [-8.53, -1.88, 46.46], [-7.9, 2.78, 45.5], [-6.81, -1.88, 44.66], [-0.12, 5.9, 43.91], [-1.12, 1.23, 43.06], [-6.57, 2.79, 42.18], [-8.81, -1.88, 41.53], [-7.86, 2.79, 40.64], [-6.97, -1.88, 39.7], [-0.23, 5.9, 39.16], [-1.13, 1.23, 38.21], [-6.52, 2.78, 37.27], [-8.76, -1.88, 36.73], [-7.86, 2.79, 35.79], [-6.97, -1.88, 34.84], [-0.23, 5.9, 34.31], [-1.13, 1.23, 33.36], [-6.59, 2.78, 32.48], [-8.83, -1.9, 31.84], [-7.9, 2.79, 30.94], [-6.83, -1.94, 30.15], [-0.24, 5.98, 29.3], [-1.39, 1.25, 28.44], [-6.64, 2.82, 27.78], [-4.04, 4.34, 46.46], [-3.41, 2.78, 45.5], [-2.32, 4.34, 44.66], [-4.61, 2.79, 43.91], [-5.61, -1.88, 43.06], [-2.08, 2.79, 42.18], [-4.32, 4.34, 41.53], [-3.37, 2.79, 40.64], [-2.48, 4.35, 39.7], [-4.72, 2.79, 39.16], [-5.62, -1.88, 38.21], [-2.03, 2.78, 37.27], [-4.27, 4.34, 36.73], [-3.37, 2.79, 35.79], [-2.48, 4.35, 34.84], [-4.72, 2.79, 34.31], [-5.62, -1.88, 33.36], [-2.07, 2.79, 32.47], [-4.3, 4.35, 31.86], [-3.33, 2.83, 30.95], [-2.37, 4.4, 30.04], [-4.6, 2.75, 29.41], [-5.49, -1.88, 28.53], [-2.28, 3.14, 27.67], [-8.53, 1.23, 46.46], [-7.9, -0.33, 45.5], [-6.81, 1.23, 44.66], [-0.12, 2.79, 43.91], [-1.12, 4.34, 43.06], [-6.57, -0.33, 42.18], [-8.81, 1.23, 41.53], [-7.86, -0.32, 40.64], [-6.97, 1.24, 39.7], [-0.23, 2.79, 39.16], [-1.13, 4.34, 38.21], [-6.52, -0.33, 37.27], [-8.76, 1.23, 36.73], [-7.86, -0.32, 35.79], [-6.97, 1.24, 34.84], [-0.23, 2.79, 34.31], [-1.13, 4.34, 33.36], [-6.57, -0.32, 32.46], [-8.84, 1.22, 31.8], [-7.85, -0.38, 30.93], [-7.0, 1.23, 30.05], [-0.26, 2.67, 29.46], [-0.9, 4.3, 28.58], [-6.98, -0.52, 27.97]], "largest_force_eV_per_A": 0.055}, "notes_on_the_results": {"warnings": ["The crystals have begun to react or mix, and the values include that. These atoms have lost at least half of their shortest bonds to their own crystal, and are bonded to the other: 1 F of ZnF₂ (from Zn to Zr)."]}, "run_times": ["structure search with the learned potential PET-MAD and D3 (201 atoms): 672 s on 16 vCPUs (AMD EPYC).", "r²SCAN+rVV10 potentials and edges of a bulk crystal in our DFT code, 2 runs (3 to 6 atoms): 3 to 5 s each on 16 vCPUs (AMD EPYC).", "HSE06 band edges of a bulk crystal in our DFT code, 2 runs (3 to 6 atoms): 7 s each on 16 vCPUs (AMD EPYC, Intel Xeon).", "r²SCAN+rVV10 relaxation of a slab in our DFT code, 3 runs (96 to 201 atoms): 75 to 646 s each on 16 vCPUs (AMD EPYC, Intel Xeon).", "r²SCAN+rVV10 single point of a slab in our DFT code, 3 runs (96 to 201 atoms): 55 to 867 s each on 16 vCPUs (AMD EPYC, Intel Xeon)."]}